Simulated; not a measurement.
{"material": "R3c BiFeO₃(11-20) on F-43m SiC(110)", "family": "junctions of semiconductors and insulators", "design": {"substrate": "SiC", "film": "BiFeO3", "fit": 1}, "method": "One abrupt interface between two stoichiometric slabs in vacuum, at 0 K, with the film strained to the substrate. Indices are on the axes of each space group's standard setting. Each crystal was relaxed beforehand in r²SCAN+rVV10 in VASP. The learned potential PET-MAD ranked its faces and endings, and with D3 chose the arrangement, and but for magnetic metals and some other magnets set the film's thinning and inner displacements and each slab's far face, which DFT holds as they are. r²SCAN+rVV10 in our DFT code (PAW, 480 eV, dipole correction) relaxed up to 6 Å on each side of the interface, and the same atoms of each slab alone, for up to three pairs of endings. The values are those of the pair with the highest work of separation less the cost of its two cuts, which is the potential's less what the bare slabs gain in DFT. Band edges are those of the unstrained bulk crystals in HSE06, plus any spin–orbit shift from r²SCAN in VASP, lined up by the atoms' potentials in each slab's middle, and followed to the interface along any field there.", "check_against_measurements": {"summary": "The valence offsets were compared with published measurements on 103 pairs, whatever face was measured, and the conduction offsets on 40, many of them derived from measured gaps. They were 0.91 and 0.93 eV off (root mean square). Half of the valence offsets were within 0.38 eV, but 19 missed by over 1 eV, and the worst by 3.9 eV. Sorted afterwards, those with a face that is said to be made neutral by a partly filled plane, or with a warning of a field, did no better than predicting no change, and those with a gap of over 6 eV were about 1.2 eV off. The work and the dipole are unchecked. About a fifth of the library was added after this comparison: most of its magnets, ordered alloys and semimetals, every crystal of over 24 atoms, and those with Pr, Nd or a noble gas.", "properties": {"valence offset": {"bar": "missed, with a mean error in a change of 0.92 eV, against a bar of 0.35 and 1.76 for predicting no change", "least_change_taken_as_resolved": "0.95 eV"}, "conduction offset": {"bar": "missed, with a mean error in a change of 0.70 eV, against a bar of 0.35 and 1.42 for predicting no change", "least_change_taken_as_resolved": "0.95 eV"}}}, "known_limit": "Our DFT code often warns that a k-mesh, which is shifted off Γ, lacks the crystal's symmetry. For 107 bulk crystals with that warning, the HSE06 gaps were within 0.1 eV of VASP's. Its effect on the slabs is untested.", "warnings": ["HSE06 can miss a magnet's gap by over 1 eV. It makes those of iron(III)'s and chromium(III)'s oxides too wide, and those of manganese(II)'s compounds too narrow.", "Nothing tests how far the two crystals would react in time, or whether this interface could be grown. Other faces, endings or oxygen contents can give very different values."], "caution": "Some of these results are doubtful; see the notes after them.", "substrate": {"formula": "SiC", "space_group": "F-43m", "lattice_lengths_A": [4.35, 4.35, 4.35], "face": "(110)", "cells_in_the_ending": 1, "outer_planes_before_relaxing": "SiC, SiC at 1.5 Å", "on_the_relaxed_bare_face": "each element's outermost atom lies at a depth of 0.0 Å for C and 0.2 Å for Si", "hse06_gap_eV": 2.22, "r2scan_rvv10_gap_without_spin_orbit_coupling_eV": 1.68, "spin_orbit_coupling_included": false, "bare_ionisation_energy_eV": 6.72, "bare_electron_affinity_eV": 4.49}, "film": {"formula": "BiFeO3", "space_group": "R3c", "lattice_lengths_A": [5.558, 5.558, 13.717], "face": "(11-20)", "cells_in_the_ending": 1, "outer_planes_before_relaxing": "O₂, O at 0.9 Å, Bi₂Fe₂ at 1.3 Å, O at 1.7 Å (the cut goes through a plane of O₃, and leaves it partly filled, with O₂)", "on_the_relaxed_bare_face": "each element's outermost atom lies at a depth of 0.0 Å for O, 0.9 Å for Bi and 1.2 Å for Fe", "space_group_note": "The group is that without the spins. The cell was relaxed in a magnetic order of lower symmetry.", "note": "The lattice lengths are the unstrained crystal's, and the bare levels the strained film's.", "hse06_gap_eV": 3.38, "r2scan_rvv10_gap_without_spin_orbit_coupling_eV": 1.89, "spin_orbit_coupling_included": false, "bare_ionisation_energy_eV": 7.09, "bare_electron_affinity_eV": 3.71}, "fit": "1 cell of BiFeO₃(11-20) on 3 of SiC(110), with [1-10-1] along [1-1-2], in 40.1 Å² and 142 atoms; the film is strained by −4.1% and −4.9% in the plane and +3.0% along its normal", "values": {"valence_offset_eV": -1.31, "conduction_offset_eV": -0.15, "work_of_separation_J_per_m2": 3.54, "shortest_distance_across_A": 1.65, "interface_dipole_eV": -0.93, "alignment": "staggered (type II), with the lower conduction edge in BiFeO₃ and the higher valence edge in SiC"}, "standard_errors": {"work_of_separation_J_per_m2": 0.09, "valence_offset_eV": 0.02, "conduction_offset_eV": 0.02, "interface_dipole_eV": 0.03}, "definitions": {"valence_offset_eV": "The film's valence edge less the substrate's.", "conduction_offset_eV": "The film's conduction edge less the substrate's.", "work_of_separation_J_per_m2": "The energy to part the interface into two relaxed slabs, with the film still strained.", "shortest_distance_across_A": "The shortest distance between an atom of the substrate and one of the film.", "interface_dipole_eV": "How far joining raises the film's levels against the substrate's, from where a common vacuum level puts them.", "standard_errors": "Rough allowances for tied endings, a field in a slab, charge in r²SCAN's bands or a semimetal's gap on the k-mesh. They aren't statistical, and leave out the method's own error."}, "search": ["the learned potential PET-MAD, with D3's dispersion, relaxed 96 placings of 3 pairs of endings, and has a work of separation of 3.66 J/m² for this one", "SiC ends, before relaxing and in one cell of its face, in SiC, SiC at 1.5 Å", "BiFeO₃ ends, before relaxing and in one cell of its face, in O₂, O at 0.9 Å, Bi₂Fe₂ at 1.3 Å, O at 1.7 Å (the cut goes through a plane of O₃, and leaves it partly filled, with O₂)", "the potential has no spin, and was given Ga in place of Fe"], "other_endings": ["in the same DFT with BiFeO₃ ending in O, O at 0.4 Å, O at 1.1 Å, Bi₂Fe₂ at 1.5 Å (the cut goes through a plane of O₃, and leaves it partly filled, with O), which ranks 0.09 J/m² behind: valence offset −1.27 eV, conduction offset −0.11 eV, dipole −0.91 eV and work of separation 3.54 J/m², with a bare ionisation energy of 7.08 eV for BiFeO₃ and O–Si nearest across (its joined cell's furthest atom, of O, moved 2.05 Å; less sure, for states deep in a bare slab's gap, a rearranged joined cell and a rearranged bare slab)", "in the same DFT with BiFeO₃ ending in O, O at 0.4 Å, O at 1.3 Å, Bi₂Fe₂ at 1.7 Å (the cut goes through a plane of O₂, and leaves it partly filled, with O), which ranks 0.14 J/m² behind: valence offset −1.35 eV, conduction offset −0.19 eV, dipole −0.86 eV and work of separation 3.36 J/m², with a bare ionisation energy of 7.20 eV for BiFeO₃ and O–Si nearest across (its joined cell's furthest atom, of O, moved 2.90 Å; less sure, for states deep in a bare slab's gap and a rearranged joined cell)", "another pair of endings ties with the first, in this ranking or in the potential's alone, so its values could have come first"], "bonding": "shortest distance across 1.65 Å (O–Si, the film's atom first); contacts within 1.17 times their covalent radii and 0.7 Å of both atoms' shortest: O–Si 7.5 per nm² at 1.65–1.73 Å, Fe–C 5.0 per nm² at 2.11–2.33 Å, Bi–C 2.5 per nm² at 2.34 Å", "magnetism": ["bulk BiFeO₃ is antiferromagnetic, with 4.0 µB on Fe, which came lowest from 6 collinear starts in VASP's r²SCAN before it was relaxed, by 89 meV for each magnetic atom; longer and non-collinear orders weren't tried, and the real crystal's may differ", "in our DFT code's spheres, which differ from VASP's, its magnetic atoms nearest the interface have 3.6 µB on Fe, against 3.6 µB on Fe at the bare face; inside the slab they have 3.7 µB on Fe", "BiFeO₃'s cells are counted as magnetic ones, and its slab's moments needn't cancel", "BiFeO₃'s edges leave out spin–orbit coupling", "with spins started as in the bulk, the joined cell has 0.0 µB, and its parts 0.0"], "moments_of_the_structures_atoms_bohr_magnetons": [-0.0, 0.0, 0.0, 0.0, 0.0, 0.0, 0.0, -0.0, -0.0, 0.0, 0.0, -0.0, -0.0, 0.0, 0.0, 0.0, -0.0, 0.0, 0.0, -0.0, -0.0, 0.0, 0.0, -0.0, -0.0, -0.0, -0.0, -0.0, -0.0, 0.0, -0.0, -0.0, -0.0, 0.0, -0.0, -0.0, -0.0, -0.0, -0.0, -0.0, -0.0, -0.0, -0.0, -0.01, -0.0, -0.01, -0.0, -0.09, 0.0, 0.0, 0.0, 0.0, 0.0, 0.0, 0.0, 0.0, 0.0, 0.0, 0.0, 0.0, 0.0, 0.0, 0.0, 0.0, 0.0, 0.0, 0.0, 0.01, 0.01, -0.0, -0.0, 0.07, -0.18, 0.18, -0.07, -0.0, -0.0, 3.54, -3.54, -0.04, 0.14, 0.06, 0.03, -0.06, -0.04, -0.0, 0.0, 3.66, -3.65, 0.02, 0.05, 0.04, -0.07, -0.04, -0.04, -0.0, 0.0, 3.67, -3.67, 0.04, 0.04, 0.06, -0.06, -0.04, -0.04, -0.0, 0.0, 3.67, -3.67, 0.04, 0.04, 0.05, -0.06, -0.04, -0.04, -0.0, 0.0, 3.67, -3.67, 0.05, 0.07, 0.04, -0.05, -0.03, -0.02, -0.0, 0.0, 3.61, -3.65, 0.02, 0.03, 0.17, -0.1, 0.02, 0.04, -0.0, -0.0, 3.61, -3.61, -0.01, -0.1, 0.07], "structure": {"cell_A": [[3.076, 4.35, 0.0], [-6.152, 4.35, 0.0], [0.0, 0.0, 51.2]], "symbols": "Si C Si C Si C Si C Si C Si C Si C Si C Si C Si C Si C Si C Si C Si C Si C Si C Si C Si C Si C Si C Si C Si C Si C Si C Si C Si C Si C Si C Si C Si C Si C Si C Si C Si C Si C Si C O O O Bi Bi Fe Fe O O O O O O Bi Bi Fe Fe O O O O O O Bi Bi Fe Fe O O O O O O Bi Bi Fe Fe O O O O O O Bi Bi Fe Fe O O O O O O Bi Bi Fe Fe O O O O O O Bi Bi Fe Fe O O O", "substrate_atoms": 72, "positions_from_the_learned_potential_A": [[-1.54, 6.3, 7.1], [-3.08, 5.48, 6.86], [-3.08, 4.35, 8.33], [-4.62, 3.29, 8.37], [-1.54, 6.52, 9.94], [-3.08, 5.43, 9.91], [-3.08, 4.35, 11.45], [-4.62, 3.27, 11.46], [-1.54, 6.53, 12.99], [-3.08, 5.44, 12.99], [-3.08, 4.35, 14.53], [-1.54, 7.61, 14.53], [-1.54, 6.53, 16.07], [-3.08, 5.44, 16.07], [-3.08, 4.35, 17.6], [-1.54, 7.61, 17.6], [-1.54, 6.52, 19.13], [-3.08, 5.44, 19.14], [-3.08, 4.35, 20.67], [-1.54, 7.61, 20.65], [-1.52, 6.5, 22.18], [-3.08, 5.46, 22.2], [-3.06, 4.29, 23.66], [-4.59, 3.26, 23.61], [-4.62, 6.3, 7.1], [-0.0, 1.13, 6.86], [-0.0, 0.0, 8.33], [1.54, 3.29, 8.37], [-4.62, 6.52, 9.94], [-0.0, 1.08, 9.91], [-0.0, 0.0, 11.45], [1.54, 3.27, 11.46], [-4.61, 6.53, 12.99], [0.0, 1.09, 12.99], [-6.15, 4.35, 14.53], [1.54, 3.26, 14.53], [1.54, 2.18, 16.07], [0.0, 1.09, 16.07], [-6.15, 4.35, 17.6], [1.54, 3.26, 17.6], [-4.61, 6.53, 19.15], [-0.0, 1.09, 19.13], [-6.15, 4.36, 20.66], [1.54, 3.27, 20.69], [1.54, 2.19, 22.24], [-0.0, 1.11, 22.19], [-3.01, 8.63, 23.61], [1.54, 3.31, 23.81], [-1.54, 1.95, 7.1], [-0.0, 5.48, 6.86], [-0.0, 4.35, 8.33], [-1.54, 3.29, 8.37], [-1.54, 2.17, 9.94], [-0.0, 5.43, 9.91], [-0.0, 4.35, 11.45], [-1.54, 3.27, 11.46], [-1.54, 2.18, 12.99], [0.0, 5.44, 12.99], [0.0, 4.35, 14.53], [-1.54, 3.26, 14.53], [-1.54, 2.18, 16.07], [0.0, 5.44, 16.07], [0.0, 4.35, 17.6], [-1.54, 3.26, 17.6], [-1.54, 2.18, 19.15], [0.0, 5.44, 19.14], [-0.0, 4.34, 20.67], [-1.54, 3.26, 20.7], [-1.55, 2.17, 22.28], [0.01, 5.42, 22.19], [-0.06, 4.32, 23.69], [-1.56, 3.27, 23.78], [-3.64, 7.75, 44.27], [-2.79, 2.81, 44.34], [-0.25, 2.64, 43.78], [1.44, 5.33, 43.44], [-1.69, 7.53, 43.2], [-1.84, 3.9, 43.18], [1.47, 2.19, 43.26], [-3.52, 5.05, 43.18], [0.16, 0.65, 42.03], [-0.72, 4.85, 42.03], [-2.3, 2.78, 41.65], [1.7, 2.79, 41.49], [-1.93, 7.08, 40.8], [-3.42, 5.38, 40.37], [-0.33, 3.15, 40.41], [2.77, 4.07, 40.44], [-0.3, 6.19, 40.4], [1.11, 4.92, 39.99], [-1.43, 4.94, 39.24], [-5.37, 4.85, 39.05], [-3.86, 7.03, 38.91], [-2.91, 2.74, 38.73], [-0.41, 2.72, 37.96], [1.21, 5.35, 37.56], [-1.87, 7.53, 37.56], [-1.84, 4.03, 37.57], [1.24, 1.85, 37.54], [-3.48, 4.9, 37.15], [0.16, 0.56, 36.39], [-0.78, 4.85, 36.21], [-2.32, 2.68, 36.05], [1.7, 2.74, 35.86], [-1.95, 7.07, 35.1], [-3.4, 5.35, 34.69], [-0.33, 3.18, 34.7], [2.77, 4.03, 34.71], [-0.3, 6.2, 34.68], [1.13, 4.9, 34.29], [-1.38, 4.91, 33.53], [-5.4, 4.85, 33.34], [-3.86, 7.03, 33.18], [-2.91, 2.74, 33.0], [-0.41, 2.72, 32.24], [1.21, 5.35, 31.83], [-1.87, 7.53, 31.83], [-1.84, 4.03, 31.85], [1.24, 1.85, 31.82], [-3.48, 4.9, 31.43], [0.16, 0.56, 30.66], [-0.79, 4.82, 30.44], [-2.34, 2.65, 30.31], [1.66, 2.69, 30.06], [-1.97, 7.01, 29.29], [-3.46, 5.32, 28.72], [-0.35, 3.12, 29.03], [2.81, 3.98, 29.12], [-0.33, 6.17, 28.95], [1.11, 4.84, 28.68], [-1.38, 5.03, 27.63], [-5.6, 4.97, 27.81], [-3.74, 6.86, 27.07], [-2.68, 2.76, 27.24], [-0.16, 2.8, 26.5], [1.73, 5.24, 26.54], [-1.59, 7.0, 25.92], [-1.57, 3.92, 26.01], [1.4, 2.2, 25.51], [-3.05, 5.08, 25.18], [0.35, 0.71, 25.04], [-0.31, 5.22, 25.09]], "relaxed_positions_A": [[-1.54, 6.3, 7.1], [-3.08, 5.48, 6.86], [-3.08, 4.35, 8.33], [-4.62, 3.29, 8.37], [-1.54, 6.52, 9.94], [-3.08, 5.43, 9.91], [-3.08, 4.35, 11.45], [-4.62, 3.27, 11.46], [-1.54, 6.53, 12.99], [-3.08, 5.44, 12.99], [-3.08, 4.35, 14.53], [-1.54, 7.61, 14.53], [-1.54, 6.53, 16.07], [-3.08, 5.44, 16.07], [-3.08, 4.35, 17.6], [-1.54, 7.61, 17.6], [-1.54, 6.52, 19.13], [-3.08, 5.44, 19.14], [-3.08, 4.35, 20.67], [-1.54, 7.61, 20.66], [-1.53, 6.5, 22.18], [-3.09, 5.47, 22.2], [-3.08, 4.31, 23.66], [-4.6, 3.27, 23.62], [-4.62, 6.3, 7.1], [-0.0, 1.13, 6.86], [-0.0, 0.0, 8.33], [1.54, 3.29, 8.37], [-4.62, 6.52, 9.94], [-0.0, 1.08, 9.91], [-0.0, 0.0, 11.45], [1.54, 3.27, 11.46], [-4.61, 6.53, 12.99], [0.0, 1.09, 12.99], [-6.15, 4.35, 14.53], [1.54, 3.26, 14.53], [1.54, 2.18, 16.07], [0.0, 1.09, 16.07], [-6.15, 4.35, 17.6], [1.54, 3.26, 17.6], [-4.61, 6.53, 19.14], [-0.0, 1.09, 19.14], [-6.15, 4.36, 20.66], [1.54, 3.27, 20.69], [1.53, 2.19, 22.24], [-0.01, 1.11, 22.2], [-3.04, 8.63, 23.61], [1.53, 3.31, 23.81], [-1.54, 1.95, 7.1], [-0.0, 5.48, 6.86], [-0.0, 4.35, 8.33], [-1.54, 3.29, 8.37], [-1.54, 2.17, 9.94], [-0.0, 5.43, 9.91], [-0.0, 4.35, 11.45], [-1.54, 3.27, 11.46], [-1.54, 2.18, 12.99], [0.0, 5.44, 12.99], [0.0, 4.35, 14.53], [-1.54, 3.26, 14.53], [-1.54, 2.18, 16.07], [0.0, 5.44, 16.07], [0.0, 4.35, 17.6], [-1.54, 3.26, 17.6], [-1.54, 2.18, 19.15], [-0.0, 5.44, 19.14], [-0.0, 4.34, 20.67], [-1.55, 3.26, 20.7], [-1.56, 2.18, 22.28], [0.01, 5.42, 22.2], [-0.06, 4.32, 23.7], [-1.57, 3.28, 23.78], [-3.66, 7.7, 44.32], [-2.81, 2.76, 44.39], [-0.27, 2.59, 43.82], [1.42, 5.28, 43.49], [-1.72, 7.48, 43.24], [-1.86, 3.85, 43.22], [1.45, 2.15, 43.3], [-3.55, 5.0, 43.22], [0.14, 0.6, 42.07], [-0.75, 4.8, 42.08], [-2.32, 2.73, 41.7], [1.68, 2.74, 41.53], [-1.95, 7.03, 40.84], [-3.44, 5.33, 40.41], [-0.36, 3.11, 40.45], [2.74, 4.02, 40.49], [-0.32, 6.14, 40.44], [1.09, 4.88, 40.03], [-1.45, 4.89, 39.29], [-5.39, 4.8, 39.1], [-3.88, 6.98, 38.95], [-2.94, 2.69, 38.77], [-0.43, 2.67, 38.01], [1.19, 5.3, 37.6], [-1.89, 7.48, 37.61], [-1.87, 3.98, 37.62], [1.21, 1.8, 37.59], [-3.51, 4.85, 37.2], [0.14, 0.51, 36.44], [-0.81, 4.81, 36.25], [-2.34, 2.63, 36.09], [1.68, 2.69, 35.91], [-1.97, 7.02, 35.15], [-3.43, 5.3, 34.74], [-0.35, 3.13, 34.74], [2.75, 3.98, 34.75], [-0.33, 6.15, 34.73], [1.11, 4.85, 34.33], [-1.4, 4.86, 33.57], [-5.42, 4.81, 33.39], [-3.88, 6.98, 33.23], [-2.94, 2.69, 33.05], [-0.43, 2.67, 32.28], [1.19, 5.3, 31.87], [-1.89, 7.48, 31.88], [-1.87, 3.98, 31.89], [1.21, 1.8, 31.86], [-3.51, 4.85, 31.47], [0.14, 0.51, 30.71], [-0.76, 4.78, 30.49], [-2.29, 2.59, 30.38], [1.62, 2.65, 30.09], [-1.95, 7.02, 29.4], [-3.47, 5.33, 28.74], [-0.33, 3.13, 29.04], [2.83, 3.96, 29.09], [-0.32, 6.19, 28.95], [1.12, 4.81, 28.67], [-1.4, 5.04, 27.66], [-5.52, 4.99, 27.81], [-3.7, 6.93, 27.19], [-2.68, 2.75, 27.25], [-0.13, 2.82, 26.48], [1.7, 5.23, 26.52], [-1.59, 7.0, 25.87], [-1.58, 3.9, 26.03], [1.44, 2.14, 25.57], [-3.1, 5.13, 25.18], [0.32, 0.7, 25.04], [-0.27, 5.25, 25.1]], "largest_force_eV_per_A": 0.072}, "notes_on_the_results": {"warnings": ["Alone, the slab of SiC has states deep in its gap, as a face that isn't fully reconstructed does. Its bare levels, the dipole and the work may therefore be far from a real surface's, and so may the line-up where the crystals hardly bond.", "In the slab of BiFeO₃, the elements' potentials have shifted from the bulk's by amounts that differ by 0.29 eV, and their mean places its edges.", "BiFeO₃'s bare levels, and so the dipole, are those of its partly filled plane, and may be far from a real surface's. So may the line-up, where the crystals hardly bond."]}, "run_times": ["structure search with the learned potential PET-MAD and D3 (142 atoms): 734 s on 16 vCPUs (AMD EPYC).", "r²SCAN+rVV10 potentials and edges of a bulk crystal in our DFT code, 2 runs (2 to 10 atoms): 6 to 40 s each on 16 vCPUs (AMD EPYC, Intel Xeon).", "HSE06 band edges of a bulk crystal in our DFT code, 2 runs (2 to 10 atoms): 8 to 28 s each on 16 vCPUs (AMD EPYC, Intel Xeon).", "r²SCAN+rVV10 relaxation of a slab in our DFT code, 7 runs (70 to 142 atoms): 46 to 868 s each on 16 vCPUs (AMD EPYC, Intel Xeon).", "r²SCAN+rVV10 single point of a slab in our DFT code, 7 runs (70 to 142 atoms): 28 to 437 s each on 16 vCPUs (AMD EPYC)."]}